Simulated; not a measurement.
{"series": "Defects on a site of Ge in rutile GeO2, at the charge 0", "what_changes": "the guest", "about": "These values are gathered from the members' own records, and the series may have further members that aren't given here. A pair of members is compared in the methods that have both. The methods disagree on it if two put it in opposite orders, each by more than any stated margin, and it's otherwise too close to tell if one is within that margin. Signs are counted likewise. A percentage is null where the mean size is within the margin. Agreement between methods doesn't show that they're right.", "quantities": [{"quantity": "the relaxation volume, in Å³", "methods_and_checks": ["Plane-wave PAW DFT, from supercells' stresses, with each method on its own lattice. Against measurements, and as a share of their mean size, HSE06 missed the volumes of 12 dopants in Si, Ge, GaAs and diamond by 20% on average, the pressure shifts of 16 levels in Si, Ge, GaAs and InP by 19%, and the traceless dipoles of 6 defects in Si and diamond by 26%, with every clear sign right. Most of those levels' shifts are largely the band's own. No other host was checked, and so no oxide or nitride."], "members": [{"member": "Ag on a site of Ge", "HSE06": 8.0, "DD-r²SCAN": 7.7, "r²SCAN": 8.5}, {"member": "Al on a site of Ge", "HSE06": 0.7, "DD-r²SCAN": 1.0, "HSEsol": 0.6}, {"member": "Au on a site of Ge", "HSE06": 9.8, "DD-r²SCAN": 9.5, "r²SCAN": 10.2}, {"member": "Cd on a site of Ge", "HSE06": 10.0, "DD-r²SCAN": 9.6, "r²SCAN": 10.4}, {"member": "Co on a site of Ge", "HSE06": -2.2, "DD-r²SCAN": -1.9, "r²SCAN": -1.9}, {"member": "Cr on a site of Ge", "HSE06": 0.0, "DD-r²SCAN": 0.4, "r²SCAN": 0.4}, {"member": "Cu on a site of Ge", "HSE06": 3.3, "DD-r²SCAN": 3.1, "r²SCAN": 2.2}, {"member": "Fe on a site of Ge", "HSE06": -1.7, "DD-r²SCAN": -1.5, "r²SCAN": -1.5}, {"member": "Ga on a site of Ge", "HSE06": 4.1, "DD-r²SCAN": 4.1, "HSEsol": 3.7}, {"member": "Hf on a site of Ge", "HSE06": 10.2, "DD-r²SCAN": 10.3, "r²SCAN": 10.1}, {"member": "Hg on a site of Ge", "HSE06": 11.3, "DD-r²SCAN": 11.0, "r²SCAN": 11.8}, {"member": "Ir on a site of Ge", "HSE06": 4.4, "DD-r²SCAN": 4.7, "r²SCAN": 4.8}, {"member": "Mn on a site of Ge", "HSE06": -0.4, "DD-r²SCAN": -0.1, "r²SCAN": -0.2}, {"member": "Mo on a site of Ge", "HSE06": 6.4, "DD-r²SCAN": 6.7, "r²SCAN": 6.8}, {"member": "Nb on a site of Ge", "HSE06": 7.9, "DD-r²SCAN": 8.2, "r²SCAN": 8.3}, {"member": "Ni on a site of Ge", "HSE06": -2.2, "DD-r²SCAN": -2.1, "r²SCAN": -1.8}, {"member": "Os on a site of Ge", "HSE06": 5.0, "DD-r²SCAN": 5.3, "r²SCAN": 5.4}, {"member": "Pd on a site of Ge", "HSE06": 3.4, "DD-r²SCAN": 3.6, "r²SCAN": 4.0}, {"member": "Pt on a site of Ge", "HSE06": 4.6, "DD-r²SCAN": 4.8, "r²SCAN": 5.1}, {"member": "Rh on a site of Ge", "HSE06": 3.1, "DD-r²SCAN": 3.4, "r²SCAN": 3.7}, {"member": "Ru on a site of Ge", "HSE06": 3.8, "DD-r²SCAN": 4.2, "r²SCAN": 4.3}, {"member": "Sc on a site of Ge", "HSE06": 9.8, "DD-r²SCAN": 9.9, "HSEsol": 9.3}, {"member": "Si on a site of Ge", "HSE06": -4.7, "DD-r²SCAN": -4.4, "r²SCAN": -4.7}, {"member": "Ta on a site of Ge", "HSE06": 8.2, "DD-r²SCAN": 8.3, "r²SCAN": 8.4}, {"member": "Tc on a site of Ge", "HSE06": 5.6, "DD-r²SCAN": 5.9, "r²SCAN": 5.9}, {"member": "Ti on a site of Ge", "HSE06": 3.3, "DD-r²SCAN": 3.5, "r²SCAN": 3.5}, {"member": "W on a site of Ge", "HSE06": 7.1, "DD-r²SCAN": 7.3, "r²SCAN": 7.4}, {"member": "Y on a site of Ge", "HSE06": 16.7, "DD-r²SCAN": 16.4, "HSEsol": 15.8}, {"member": "Zn on a site of Ge", "HSE06": 8.7, "DD-r²SCAN": 8.4, "HSEsol": 7.7}, {"member": "Zr on a site of Ge", "HSE06": 10.7, "DD-r²SCAN": 10.9, "r²SCAN": 10.9}, {"member": "a vacancy of Ge", "note": "The search met a lower arrangement of the same atoms, as another defect or with the host rebuilt, so this one is only metastable. The search had doubts of its own about this state, such as a rearranged host or a poor fit to a point charge.", "HSE06": 10.6, "DD-r²SCAN": 9.2, "r²SCAN": 8.8}, {"member": "vanadium on a site of Ge", "HSE06": 1.2, "DD-r²SCAN": 1.5, "r²SCAN": 1.5}], "agreement": {"margin": 0.7, "all methods": {"on_each_member's_sign": {"agree": 29, "disagree": 0, "too_close_to_tell": 3}, "on_each_pair's_order": {"agree": 439, "disagree": 1, "too_close_to_tell": 56}}, "DD-r²SCAN against HSE06": {"on_each_member's_sign": {"agree": 29, "disagree": 0, "too_close_to_tell": 3}, "on_each_pair's_order": {"agree": 444, "disagree": 0, "too_close_to_tell": 52}, "mean_difference": 0.0688, "mean_absolute_difference_as_percent_of_the_mean_size": 4.9, "mean_absolute_difference_in_changes_between_members_as_percent_of_their_mean_size": 6.1}, "r²SCAN against HSE06": {"on_each_member's_sign": {"agree": 25, "disagree": 0, "too_close_to_tell": 2}, "on_each_pair's_order": {"agree": 312, "disagree": 1, "too_close_to_tell": 38}, "mean_difference": 0.207, "mean_absolute_difference_as_percent_of_the_mean_size": 7.8, "mean_absolute_difference_in_changes_between_members_as_percent_of_their_mean_size": 7.9}, "HSEsol against HSE06": {"on_each_member's_sign": {"agree": 4, "disagree": 0, "too_close_to_tell": 1}, "on_each_pair's_order": {"agree": 10, "disagree": 0}, "mean_difference": -0.58, "mean_absolute_difference_as_percent_of_the_mean_size": 7.2, "mean_absolute_difference_in_changes_between_members_as_percent_of_their_mean_size": 6.1}}}]}